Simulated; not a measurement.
{"formula": "MnSb4", "space_group": "C2/m", "property": "orbital make-up of the electronic states", "method": {"name": "r²SCAN+rVV10, with Löwdin's projections of the states", "program": "our DFT code", "known_error": "In our tests on 61 crystals, our DFT code and VASP agreed within 0.05 eV on a centre and 1 point on a share nine times in ten, but another choice of orbitals often changes a share by 10 to 60% of itself, and typically moves a centre by 0.1 eV, or by 0.3 for an early metal's d and 0.7 for a metal's p."}, "notes": ["Our DFT code projects the states on free atoms' orbitals, made orthogonal by Löwdin's method, and our own script averages over energy, so counts and shares are approximate.", "A shell's centre is the mean energy of the middle 80% of its filled states, over all its element's atoms, and its marks are the means around their 10% and 90% points. Its count includes its share of the bonds, so a formally empty shell has one too.", "Energies are from the Fermi level, and states are counted down to −12 eV, or −17 for Sb 5s and Sb 5p. A shell may have gaps between its marks, so its centre is a mean and needn't be a level. Weight in a distant band can pull a mark far out, and the centre too.", "Densities of states are of both spins, and are converged to about 5%, except beside narrow peaks and in dips. Those at the Fermi level are averaged over about 0.1 eV, so beside a steep edge they take in its tail.", "The rest of the states lies in shells that aren't named, such as most elements' outer s, or in no orbital, as between the atoms. Most metals' empty p shells aren't projected on, so their neighbours' counts and shares take in part of that weight.", "These states are calculated without spin–orbit coupling, which would split Sb 5p.", "The remaining notes are on the crystal's structure and ground state.", "r²SCAN+rVV10 can give a metal moments that are too large, or that the real one lacks, and can choose the wrong order."], "structure": {"cell": {"a": 12.23, "b": 4.232, "c": 5.786, "beta": 107.82}, "sites": [["Mn", "2a", 0, 0, 0], ["Sb", "4i", 0.2209, 0, 0.3187], ["Sb", "4i", 0.4412, 0, 0.2385]], "relaxed_in": "r²SCAN+rVV10", "starting_structure": "a guess, made by putting other elements into another crystal's structure, and relaxing or resizing it with learned potentials"}, "values": {"filled_shells": {"Mn 3d": {"electrons_per_atom": 5.6, "centre_eV": -3.4, "lower_mark_eV": -4.4, "upper_mark_eV": -1.4}, "Sb 5s": {"electrons_per_atom": 1.8, "centre_eV": -9.63, "lower_mark_eV": -11.9, "upper_mark_eV": -4.8}, "Sb 5p": {"electrons_per_atom": 3.4, "centre_eV": -3.31, "lower_mark_eV": -7.3, "upper_mark_eV": -1.1}}, "states_at_the_fermi_level_per_eV_per_atom": 0.4, "mean_states_per_eV_per_atom_in_ranges_from_the_fermi_level": {"−1.5 to 0 eV": 0.37, "−0.3 to 0 eV": 0.39, "0 to 0.3 eV": 0.39, "0 to 1.5 eV": 0.64}, "shares_at_the_fermi_level_percent": {"Sb 5p": 61, "Mn 3d": 25, "Sb 5s": 9, "the rest": 5}, "states_at_the_fermi_level_per_eV_per_atom_of_its_element": {"Mn 3d": 0.5, "Sb 5s": 0.045, "Sb 5p": 0.3}}, "ground_state": {"method": "r²SCAN+rVV10", "program": "our DFT code", "energy_above_hull_meV_per_atom": 94, "magnetic_order": "antiferromagnetic"}, "notes_on_the_results": {"notes": ["Within 1.5 eV of the Fermi level the density of states, per eV and atom and averaged over about 0.1 eV, is highest (0.90) at +1.30 eV. Within 1.5 eV of the Fermi level it is lowest (0.29) at −0.50 eV."]}, "run_times": {"this_property": ["Our DFT code, r²SCAN+rVV10 single point with density of states (10 atoms, 9×9×9 k-mesh, 17×17×17 k-mesh for the density of states, spin-polarised): 5.8 min on 16 vCPUs (AMD EPYC)."]}}